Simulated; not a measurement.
{"formula": "Hf3O", "space_group": "R32", "property": "Bader charges", "method": {"name": "r²SCAN, with Bader's analysis of the density", "program": "our DFT code", "known_error": "In our tests on over 100 crystals, our DFT code's and VASP's mean charges of an element differed by 0.01 e in the median, and by about 0.3 e at most, in perchlorates, where our DFT code's match a calculation with all the electrons."}, "notes": ["A Bader charge is not an oxidation state: in a salt it's usually smaller, and in an alloy it also counts how the atoms share the space.", "Our own script averages the atoms' charges, and gives any maximum of the density on a bond between two like atoms of a non-metal or metalloid to those atoms.", "Electrons between the atoms, as in an electride, count as an atom's unless the density has a maximum there.", "The values leave out spin–orbit coupling."], "values": {"mean_charges_e": {"Hf": 0.5, "O": -1.51}, "mean_basin_volumes_Å3": {"Hf": 19.6, "O": 9.8}}, "structure": {"cell": {"a": 5.57, "c": 30.594}, "sites": [["Hf", "9d", 0.3365, 0, 0], ["Hf", "9e", 0.3382, 0, 0.5], ["Hf", "18f", 0.0008, 0.6631, 0.0835], ["O", "6c", 0, 0, 0.2084], ["O", "6c", 0, 0, 0.3749]], "relaxed_in": "r²SCAN", "starting_structure": "a guess, made by putting other elements into another crystal's structure, and relaxing or resizing it with learned potentials"}, "ground_state": {"method": "r²SCAN", "program": "our DFT code", "energy_above_hull_meV_per_atom": 8, "magnetic_order": "none"}, "run_times": {"this_property": ["Our DFT code, r²SCAN single point with Bader charges (16 atoms, 392 k-points): 26 s on 16 vCPUs (AMD EPYC)."]}}